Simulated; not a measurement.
{"reaction": "MoOF4 + Si(NH2)3 → MoF4 + Si(O)(NH2)3", "site": "Si(NH2)3 stands for a K centre, which is a threefold Si with an unpaired electron. The surface is silicon nitride.", "what": "Abstraction. It breaks Mo–O, and makes Si–O.", "about": "In area-selective deposition, unwanted growth often starts at a few sites or flaws of the surface that should stay bare. This is one first reaction at such a site, of a precursor, a fragment of one, an inhibitor, a co-reactant or a by-product. The second reactant is a small molecule that stands for one site of a surface, and its other groups only cap the bonds that would go on into the solid. It's free in the gas, so it lacks the solid's stiffness, crowding and neighbouring sites, and a cap that bends round and binds can set a value or a trend. Each molecule is taken as a monomer, though some dimerise, as many of Al's do. The entropies and rates are those of two free molecules, so they don't give a chance of sticking to a surface. The reaction was listed by rule, so the same pair may react faster in another way, and its molecules may never have been made. A complex may be held by a cap, and needn't be the lowest. Formulas show which atoms were joined at the start, and no multiple bonds.", "method": {"program": "PySCF 2.15.1, in Gaussian basis sets with density fitting. Elements beyond Kr have scalar-relativistic core potentials, and lighter ones no relativity.", "search": "The learned potential OrbMol-v2 searched each molecule's shapes, conformers and spins. It sought the path from random guesses with the bonds half made, and by drawing the free molecules together, and followed each saddle down on both sides. Isomers of one complex are taken to interconvert freely.", "structures": "The lowest few forms of each molecule and the lowest path's saddles were relaxed in ωB97X-D3(BJ), in def2-TZVP with def2-SVP on C and H. So were that path's intermediates, and the reactants' complex and the deepest one where the potential binds them by over 34 kJ/mol, in one whole spin. That functional also gave the harmonic vibrations (by finite differences), the dipoles, the Mayer bond orders and the Hirshfeld charges, whose free atoms are spherical, spin-restricted Hartree–Fock ones.", "energies": "Single points on those structures in def2-TZVPD, with no counterpoise correction. ωB97M-V is the main method, and each molecule has the spin that is lowest in it. Open shells are unrestricted, and so is a singlet saddle, pair's complex or molecule with a partly filled d shell, where ωB97X-D3(BJ) finds that lower. Those states were tested for stability only in that functional, from which the others start. The d⁰ molecules of Cr, Ru and Os were tested too, unless a doubt says otherwise, but are taken as open shells only where all four functionals prefer that by 8 kJ/mol or more, since exact exchange favours it. Other singlet molecules are restricted and untested. r²SCAN has no exact exchange, and usually puts barriers too low. Spin–orbit coupling is left out, but for the levels of free O, OH and halogen atoms, which are from separate first-order PBE0 runs in our DFT code.", "CCSD(T)": "On restricted Hartree–Fock orbitals with a frozen core, in def2-TZVPP, plus MP2's change on going to def2-QZVPP. It isn't extrapolated to a complete basis. Transition metals' outer s and p shells, and the d shells of Ga to Br and In to I, are correlated in these valence bases with no counterpoise correction, which overbinds their saddles and complexes (by up to 26 kJ/mol, or 39%, in a few tests in MP2).", "thermal_terms": "Ideal gases at 1 bar, of rigid rotors with unscaled harmonic vibrations, each in one conformer. The entropy of modes under about 100 cm⁻¹ is damped by Grimme's formula. All the methods share these terms."}, "known_errors": ["Against measurements on small molecules, ωB97M-V missed three of our five marks. Its reaction enthalpies are off by 7 kJ/mol on average (8%) in 27 cases with no transition metal, which passed, and by 20 (24%) in 14 with one, which missed. Its 16 rates of abstraction are off threefold on average, which passed. Its 12 other rates are off twentyfold, and their changes between like cases by 106%, which missed. The worst are its only two of transition metals: Ti(NMe2)4 with NH3 is ten million times too slow, for no known reason, and Fe(CO)4 with H2, which changes spin, 20,000 times too fast. Its 20 activation energies are off by 7 kJ/mol (42%), which missed. In that order CCSD(T), which lacks that Ti case, is off by 6%, 16%, elevenfold, eightfold and 21%. Four more cases have no calculated rate. Nearly all the rates are of silanes and germanes, and none is of Mo, W, Ru, Rh or Ir, nor of an exchange between centres, a silylation, an addition to an oxo or a transfer of O.", "In 47 random cases with a rate, most of them small, a separate search from other random starts gave one over ten times higher in 1 (2%), by 300,000 times, and over ten times lower in 2.", "DFT refines only the potential's lowest saddle for a stage, unless that fails. ", "No site's model was checked against a measurement on a surface. So a small difference between two sites may be chance."], "molecules": {"MoOF4": {"spin": "singlet", "reacting_bonds": ["Mo–O 1.63 Å, order 2.07"], "charges_e": ["Mo +1.13"], "dipole_D": 0.24, "symmetry_number": 4}, "Si(NH2)3": {"spin": "doublet", "dipole_D": 0.23, "symmetry_number": 3}, "MoF4": {"spin": "triplet", "other_spins_over_it_kJ_mol": {"singlet, as one determinant that mixes spins (⟨S²⟩ is 0.99 in ωB97M-V), so the pure spin's gap can be twice this": {"ωB97M-V": 38.1, "PW6B95-D3(BJ)": 38.0, "PBE0-D3(BJ)": 41.0, "r²SCAN-D4": 48.9}}, "charges_e": ["Mo +1.01"], "dipole_D": 0.02, "symmetry_number": 12}, "Si(O)(NH2)3": {"spin": "doublet", "reacting_bonds": ["Si–O 1.67 Å, order 1.16"], "charges_e": ["Si +0.47"], "dipole_D": 2.33, "symmetry_number": 1}}, "reaction_enthalpy_at_298_K_kJ_mol": {"ωB97M-V": 28.9, "PW6B95-D3(BJ)": 46.4, "PBE0-D3(BJ)": 60.5, "r²SCAN-D4": 113.7, "CCSD(T)": 82.6, "range": "84.8 kJ/mol, 128% of their mean size", "signs": "agree"}, "of_which_zero_point_kJ_mol": -4.4, "reaction_entropy_at_298_K_J_mol_K": 29.9, "ωB97M-V_reaction_free_energy_at_1_bar_kJ_mol": {"100 °C": 18.0, "200 °C": 15.3, "300 °C": 12.7, "400 °C": 10.1}, "paths": [{"whole_spin": "doublet", "tries": 260, "path": "The lowest found, which DFT didn't confirm whole, so it has no rate. A lower one may exist.", "stages": [{"no_barrier": "On the potential the free reactants can fall together into an intermediate with both the old and the new bonds with no barrier. ωB97X-D3(BJ) single points at 18 places on that approach, from +5 to -331 kJ/mol over those molecules in their lowest spins, show none over 4 kJ/mol, though one between two of them wouldn't show, and that functional and basis tend to bind more than ωB97M-V does."}, {"no_saddle_in_DFT": "The potential has one between an intermediate with both the old and the new bonds and the products' complex. DFT converged no saddle from it.", "electronic_energy_of_the_potentials_saddle_over_the_free_reactants_kJ_mol": {"ωB97M-V": 64.0, "PW6B95-D3(BJ)": 81.8, "PBE0-D3(BJ)": 94.3, "r²SCAN-D4": 136.5, "range": "72.5 kJ/mol, 77% of their mean size", "signs": "agree"}}], "lowest_complexes_found": [{"what": "the products' complex", "enthalpy_over_the_free_reactants_at_298_K_kJ_mol": {"ωB97M-V": -358.6, "PW6B95-D3(BJ)": -338.0, "PBE0-D3(BJ)": -324.0, "r²SCAN-D4": -297.2, "range": "61.4 kJ/mol, 19% of their mean size", "signs": "agree"}, "entropy_at_298_K_J_mol_K": -183.9, "parting": ["Mo–O 1.85 Å, order 1.02"], "forming": ["Si–O 1.66 Å, order 1.04"], "other_bonds_between_the_two": ["Mo–N 2.28 Å, order 0.50"], "charge_on_the_first_reactants_atoms_e": -0.48, "spin_on_them": 0.98}, {"what": "an intermediate with both the old and the new bonds", "enthalpy_over_the_free_reactants_at_298_K_kJ_mol": {"ωB97M-V": -320.5, "PW6B95-D3(BJ)": -301.1, "PBE0-D3(BJ)": -288.1, "r²SCAN-D4": -255.5, "range": "65.0 kJ/mol, 22% of their mean size", "signs": "agree"}, "entropy_at_298_K_J_mol_K": -146.9, "parting": ["Mo–O 1.76 Å, order 1.20"], "forming": ["Si–O 1.74 Å, order 0.78"], "charge_on_the_first_reactants_atoms_e": -0.35, "spin_on_them": 1.0}]}], "doubts": ["Some of these results are doubtful; see the notes after them."], "notes_on_the_results": {"doubts": ["The pair has a bound form at -359 kJ/mol in ωB97M-V, far under both the free reactants and the products. Unless only a cap holds that, the molecule may stay on the site instead, or react in another way.", "On the potential the doublet saddle's descent towards the products stops in a strained form, about 28 kJ/mol over them. The way between the two wasn't sought, so the barrier may be higher.", "At 100 °C and 1 bar a complex's free energy in ωB97M-V is 289 kJ/mol under both the free reactants' and the products'. So once collisions have cooled it the pair can be held there."]}, "run_times": ["search over shapes, conformers and spins, with the learned potential OrbMol-v2, 4 runs (5 to 11 atoms): 22 to 40 s each on 4 vCPUs (AMD EPYC, Intel Xeon).", "ωB97X-D3(BJ) relaxations and vibrations, and single points in four functionals, in PySCF, 3 runs (6 to 11 atoms): 175 to 674 s each on 8 vCPUs (AMD EPYC, Intel Xeon).", "ωB97X-D3(BJ) relaxations and vibrations, and single points in four functionals, in PySCF (5 atoms): 743 s on 16 vCPUs (AMD EPYC).", "search for a reaction's path, with the learned potential OrbMol-v2, 2 runs (16 atoms): 473 to 527 s each on 16 vCPUs (AMD EPYC).", "ωB97X-D3(BJ) single points along a path, in PySCF (16 atoms): 2,032 s on 16 vCPUs (AMD EPYC).", "ωB97X-D3(BJ) saddle search and vibrations, and single points in four functionals, in PySCF (16 atoms): 41,631 s on 16 vCPUs (AMD EPYC).", "ωB97X-D3(BJ) relaxation of a complex, its vibrations, and single points in four functionals, in PySCF, 2 runs (16 atoms): 2,370 to 2,972 s each on 16 vCPUs (AMD EPYC).", "CCSD(T) in a triple-zeta basis, and MP2 in that and a quadruple-zeta one, in PySCF, 3 runs (5 to 10 atoms): 485 to 1,399 s each on 8 vCPUs (AMD EPYC).", "CCSD(T) in a triple-zeta basis, and MP2 in that and a quadruple-zeta one, in PySCF (11 atoms): 1,048 s on 16 vCPUs (AMD EPYC)."]}